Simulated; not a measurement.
{"formula": "Fr2LiLaBr6", "space_group": "Fm-3m", "property": "effective masses", "method": {"name": "r²SCAN+rVV10 without spin–orbit coupling or phonons, as the bare bands' conductivity masses, averaged over each edge's carriers at 300 K", "program": "The DFT code and BoltzTraP2 26.3.1", "known_error": "We have no test on bands as narrow as its electrons', whose masses depend strongly on the functional, and whose real carriers often hop as small polarons, while in our tests the holes' masses of nine semiconductors were 13% off HSE06's."}, "notes": ["The distance to the next band is the least at one k-point, among the states within 0.1 eV of the edge.", "A density-of-states mass gives the effective density of states at 300 K, and can lie under the conductivity mass where a band isn't parabolic.", "Spin–orbit coupling on its heavy atoms can change the masses markedly.", "Spin–orbit coupling splits a degenerate valence top, and in our tests on nine cubic crystals made the holes' density-of-states mass 1.8 times lighter.", "Values are capped at 50 mₑ. A heavier mass is only rough, and the interpolation's noise can make it far too light.", "The remaining notes are on the crystal's structure and ground state.", "Nearly all the compounds of Fr from which the hull is built are copies of like elements' compounds, so a missing competing phase is likelier than usual.", "The gap of a halide in r²SCAN+rVV10 is typically 25 to 35% too narrow, by our tests.", "With spin–orbit coupling a gap in r²SCAN+rVV10 is usually too narrow, so it needn't be nearer the real one than the gap without."], "structure": {"cell": {"a": 11.242}, "sites": [["Fr", "8c", 0.25, 0.25, 0.25], ["Li", "4a", 0, 0, 0], ["La", "4b", 0.5, 0.5, 0.5], ["Br", "24e", 0.2412, 0, 0]], "relaxed_in": "r²SCAN+rVV10", "starting_structure": "a guess, made by putting other elements into another crystal's structure, with its cell estimated from like compounds, by learned potentials and a fit to DFT's volumes"}, "values": {"electron_mass_mₑ": "over 50", "electron_density_of_states_mass_mₑ": 26, "effective_density_of_conduction_states_at_300_K_per_cm3": 3.3e+21, "conduction_bottom_at": "Γ", "distance_to_the_next_conduction_band_eV": 0.06, "hole_mass_mₑ": 1.8, "hole_density_of_states_mass_mₑ": 7.2, "effective_density_of_valence_states_at_300_K_per_cm3": 4.9e+20, "valence_top_at": "Γ", "distance_to_the_next_valence_band_eV": 0.0}, "ground_state": {"method": "r²SCAN+rVV10", "program": "dft", "energy_above_hull_meV_per_atom": 0, "magnetic_order": "none"}, "notes_on_the_results": {"notes": ["Electrons, whose edge lies at Γ: 250 mₑ in all directions. Their density-of-states mass, with all bands and valleys, is 25.7 mₑ. At the edge's own wavevector, the next band lies 0.10 eV higher. Among the states within 0.1 eV of the edge, that vertical distance falls to about 0.06 eV.", "Three bands meet at the valence top, to within 5 meV."]}, "run_times": {"this_property": ["r²SCAN+rVV10 single point with band energies, 2 runs (10 atoms, 3×3×3 k-mesh): 18 s (bands at 1 k-point) and 26 s (bands at 16 k-points) on 4 vCPUs (Intel Xeon).", "r²SCAN+rVV10 single point with band energies, 5 runs (10 atoms, 3×3×3 k-mesh): from 11 s (bands at 43 k-points) to 53 s (bands at 320 k-points) on 16 vCPUs (Intel Xeon), summing to 2.6 min.", "BoltzTraP2, band interpolation and Boltzmann transport (10 atoms, 16 bands, 302 irreducible k-points): 12 s on 4 vCPUs (AMD EPYC).", "Together these used 46 vCPU-minutes."]}}